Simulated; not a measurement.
{"subject": "Segregation of Ag to the Σ7 (0001) twist boundary of Ru (hcp)", "series": ["Guests at the Σ7 (0001) twist boundary of Ru (hcp), in which the guest changes", "Ag at the grain boundaries of Ru (hcp), in which the boundary changes", "Ag at the Σ7 (0001) twist boundary of hcp metals, in which the host changes"], "method": "Plane-wave PAW r²SCAN, at a cutoff of 450 eV, with no spin–orbit coupling, zero-point energy or entropy. The periodic cell has 252 sites and one guest for every 1.33 nm² of the boundary, 12.4 Å from its images. Its size is fixed, and its second boundary, whose atoms are held, is 12.9 Å away. The learned potential PET-MAD proposed forms at the boundary from 21 starts. r²SCAN relaxed 6 of those forms, mostly the likeliest to be lowest. The perfect crystal, in a cell of 96 sites, was searched likewise. The starts had the guest both on sites and in holes, and an atom that it replaces goes to the perfect crystal. A guest beside a vacancy wasn't tried, and a large one may lie lower there. Relaxations ran to 0.015 eV/Å, looser than the program's default, on 4 k-points with a Gaussian smearing of 0.25 eV. Each energy is a single point on 20 k-points, at a smearing of 0.15 eV, with a search for lower electronic states, extrapolated to no smearing. In those the program solves a few k-points and interpolates to the rest, which isn't its default, and the search's trials take a coarser mesh. The other cells' meshes are about as dense. The other methods are such single points on r²SCAN's lowest structures, scaled to their own volume of Ru: PBEsol (360 eV, lengths × 0.9954) and RPBE (360 eV, lengths × 1.0116). Neighbours are an element's atoms up to 1.25 times as far as its nearest. A segregation energy is a form's energy less that of the guest's lowest form in the perfect crystal, so a negative one means that the boundary binds it. Whether the guest would dissolve or precipitate isn't tested.", "known_errors": "In our tests on 14 cases in metals, twice the area moved the lowest segregation energy by 0.04 eV on average (6% of the mean size, and at most 0.20 eV), and the change in the work of separation by 0.05 eV on average (5% of the mean size, and at most 0.39 eV). Harder searches on other potentials found a form over 0.05 eV lower, in the bulk or at the boundary, in none of 40 random cases, and on the faces in 1 of 40.", "lab_check": "This sort missed its lab check, of segregation energies in metals. Differences between guests' enthalpies in one metal were off by 0.43 eV, or 139% of their measured size. The median of three of our higher-energy boundaries stood for a polycrystal. Ours is the lowest site's energy at 0 K, while a measurement is made hot, and averages over many sites.", "clean_boundary": {"method": "r²SCAN", "crystal": "hcp", "sigma": 7, "disorientation_deg": 21.79, "energy_J_m2": 1.159, "excess_volume_A": 0.14, "work_of_separation_J_m2": 4.52, "roomiest_hole_radius_A": 1.98, "roomiest_hole_radius_in_the_bulk_A": 1.89, "repeat_in_coincidence_cells": 1, "found_by": "A search of 5,149 trials on interatomic potentials, ranked by the learned PET-MAD, varied the grains' slide, the boundary's number of atoms and its repeat, at the crystal's composition. r²SCAN relaxed the lowest candidates, and this is the lowest of those that ended soundly, or the simplest that ties with it. Another form lies within 3% of its energy."}, "in_the_perfect_crystal": [{"form": "in place of Ru", "r²SCAN": {"site_without_the_guest": {"neighbours": "12 Ru at a mean 2.67 Å", "Voronoi_volume_A3": 13.5}, "guest_to_neighbours_A": {"Ru": [2.69, 2.69, 2.69, 2.7, 2.7, 2.7, 2.74, 2.74, 2.74, 2.74, 2.74, 2.74]}, "guest_Voronoi_volume_A3": 14.2, "largest_move_of_the_host_A": 0.06, "guest_Bader_charge_e": -0.12}}], "at_the_boundary": [{"form": "in place of Ru, 1.2 Å from the plane (the roomiest site)", "such_places_per_nm2": 13.54, "r²SCAN": {"site_without_the_guest": {"neighbours": "10 Ru at a mean 2.65 Å", "Voronoi_volume_A3": 14.1}, "guest_to_neighbours_A": {"Ru": [2.52, 2.67, 2.7, 2.72, 2.72, 2.77, 2.77, 2.79, 2.81, 2.81, 3.1]}, "guest_Voronoi_volume_A3": 15.2, "largest_move_of_the_host_A": 0.12}}, {"form": "in place of Ru, 1.2 Å from the plane", "such_places_per_nm2": 13.54, "r²SCAN": {"site_without_the_guest": {"neighbours": "12 Ru at a mean 2.71 Å", "Voronoi_volume_A3": 14.0}, "guest_to_neighbours_A": {"Ru": [2.63, 2.72, 2.73, 2.73, 2.73, 2.74, 2.75, 2.75, 2.8, 2.8, 2.81, 3.03]}, "guest_Voronoi_volume_A3": 14.9, "largest_move_of_the_host_A": 0.1, "guest_Bader_charge_e": -0.12}}, {"form": "in place of Ru, 1.1 Å from the plane", "such_places_per_nm2": 4.51, "r²SCAN": {"site_without_the_guest": {"neighbours": "12 Ru at a mean 2.69 Å", "Voronoi_volume_A3": 13.8}, "guest_to_neighbours_A": {"Ru": [2.74, 2.74, 2.74, 2.74, 2.74, 2.74, 2.74, 2.74, 2.74, 2.78, 2.78, 2.78]}, "guest_Voronoi_volume_A3": 14.7, "largest_move_of_the_host_A": 0.09, "guest_Bader_charge_e": -0.14}}, {"form": "in place of Ru, 3.3 Å from the plane (the tightest site)", "such_places_per_nm2": 4.51, "r²SCAN": {"site_without_the_guest": {"neighbours": "12 Ru at a mean 2.66 Å", "Voronoi_volume_A3": 13.3}, "guest_to_neighbours_A": {"Ru": [2.68, 2.68, 2.68, 2.7, 2.7, 2.7, 2.72, 2.72, 2.72, 2.73, 2.73, 2.73]}, "guest_Voronoi_volume_A3": 14.1, "largest_move_of_the_host_A": 0.07}}, {"form": "in place of Ru, 3.3 Å from the plane", "such_places_per_nm2": 13.54, "r²SCAN": {"site_without_the_guest": {"neighbours": "12 Ru at a mean 2.66 Å", "Voronoi_volume_A3": 13.4}, "guest_to_neighbours_A": {"Ru": [2.66, 2.69, 2.71, 2.72, 2.72, 2.72, 2.73, 2.73, 2.73, 2.73, 2.75, 2.77]}, "guest_Voronoi_volume_A3": 14.3, "largest_move_of_the_host_A": 0.12}}, {"form": "in place of Ru, 3.2 Å from the plane", "such_places_per_nm2": 13.54, "r²SCAN": {"site_without_the_guest": {"neighbours": "12 Ru at a mean 2.67 Å", "Voronoi_volume_A3": 13.4}, "guest_to_neighbours_A": {"Ru": [2.64, 2.69, 2.69, 2.7, 2.71, 2.72, 2.72, 2.73, 2.74, 2.74, 2.76, 2.77]}, "guest_Voronoi_volume_A3": 14.2, "largest_move_of_the_host_A": 0.16}}], "cohesion": {"method": "The cell is parted at the weakest cut that was found for the clean boundary (others may be as weak) by 13 Å of vacuum, with a dipole correction, and relaxed. The change in the work of separation is the guest's energy on the faces less that in its lowest form at the boundary (Rice and Wang's measure), so a positive one strengthens it and a negative one embrittles it. This is ideal brittle parting, with no plasticity, and it matters only as far as the guest gathers there. r²SCAN relaxed 3 of the potential's forms on the faces.", "lab_check": "This sort passed its lab check, of the sign of a guest's effect on cohesion in metals. Most of those measurements are loose, and the size of the change is unchecked.", "with_the_guest_in_its_lowest_form_on_or_just_under_either_face": {"form": "added, 2.2 Å beyond the outermost plane of a face", "r²SCAN": {"guest_to_neighbours_A": {"Ru": [2.74, 2.74, 2.74]}, "largest_move_of_the_host_A": 0.02, "guest_Bader_charge_e": 0.04, "change_in_work_function_eV": -0.36, "segregation_energy_eV": -1.92}, "change_in_work_of_separation_eV_per_guest": {"r²SCAN": -1.16, "PBEsol": -1.08, "RPBE": -1.39}, "at_this_coverage": {"r²SCAN": {"J_m2": -0.14, "percent_of_the_clean_work": -3.1}}, "agreement": "The methods agree on the sign. In r²SCAN, PBEsol and RPBE it lowers the work of separation of the boundary. They span 0.31 eV, or 22% of the largest."}, "with_the_guest_left_where_that_cut_finds_it": {"form": "in place of Ru, 0.4 Å beyond the outermost plane of a face", "r²SCAN": {"site_without_the_guest": {"neighbours": "9 Ru at a mean 2.66 Å"}, "guest_off_that_site_A": 0.43, "guest_to_neighbours_A": {"Ru": [2.81, 2.81, 2.81, 2.81, 2.81, 2.81, 2.93, 2.93, 2.93]}, "largest_move_of_the_host_A": 0.08, "guest_Bader_charge_e": -0.12, "change_in_work_function_eV": -0.01, "segregation_energy_eV": -1.77}, "change_in_work_of_separation_eV_per_guest": {"r²SCAN": -1.02, "PBEsol": -0.99, "RPBE": -1.04}, "at_this_coverage": {"r²SCAN": {"J_m2": -0.12, "percent_of_the_clean_work": -2.7}}, "agreement": "The methods agree on the sign. In r²SCAN, PBEsol and RPBE it lowers the work of this parting, which isn't the easiest. They span 0.05 eV, or 5% of the largest."}}, "structure": {"about": "The lowest form at the boundary, relaxed in r²SCAN, in Å, from the guest outwards. The boundary is normal to z.", "cell": [[12.392, 0.0, 0.0], [-6.196, 10.732, 0.0], [0.0, 0.0, 25.844]], "atoms": "Ag 0.00 0.00 0.00; Ru 0.69 -0.01 2.42; Ru -1.15 1.05 -2.17; Ru -0.24 -1.56 -2.19; Ru -2.66 0.53 -0.02; Ru 1.54 0.50 -2.19; Ru -1.78 -2.11 0.04; Ru 1.90 2.02 -0.07; Ru 2.74 -0.51 -0.04; Ru 0.98 -2.63 -0.02; Ru -0.83 2.68 -0.04; Ru -2.02 -0.51 2.29; Ru -1.20 1.97 2.31; Ru -0.27 -2.56 2.26; Ru -2.88 -1.02 -2.13; Ru 0.66 3.06 -2.13; Ru 1.49 2.60 2.31; Ru 2.40 -2.04 -2.18; Ru 2.39 -2.05 2.21; Ru 3.26 0.53 2.28; Ru 0.04 0.00 -4.26; Ru -0.86 0.49 4.40; Ru -0.80 -4.53 -0.07; Ru -4.32 -1.60 -0.06; Ru -2.02 -3.57 -2.14; Ru -3.79 1.53 -2.19; Ru -2.03 3.58 -2.13; Ru -3.52 3.06 -0.03; Ru 0.66 -4.09 -2.15; Ru -3.80 1.53 2.23; Ru 0.94 4.58 -0.04; Ru 4.18 0.01 -2.15; Ru 3.61 -3.03 -0.03; Ru 3.31 2.56 -2.15; Ru 4.47 1.54 0.03; Ru 0.92 -1.56 4.40; Ru -2.93 -3.05 2.28; Ru 1.82 1.04 4.40; Ru -1.73 -2.05 -4.25; Ru -2.61 0.51 -4.27; Ru -0.84 2.57 -4.28; Ru 0.94 -2.56 -4.27; Ru 1.82 2.04 -4.29; Ru 2.71 -0.51 -4.27; Ru -0.27 4.58 2.27; Ru -1.74 -2.05 4.42; Ru 1.49 -4.54 2.31; Ru -5.23 1.00 -0.04; Ru -4.72 -0.95 2.31; Ru 0.01 3.07 4.38; Ru -3.48 -4.08 -0.04; Ru -1.71 5.10 0.02; Ru 3.59 4.09 -0.04; Ru 5.37 -0.95 -0.07; Ru 1.86 -5.14 -0.08; Ru -2.93 4.11 2.28; Ru -3.50 0.00 4.38; Ru 4.18 3.07 2.28; Ru -2.63 2.56 4.38; Ru 5.00 -1.59 2.31; Ru 3.57 -1.02 4.38; Ru -1.20 -5.17 2.30; Ru -5.53 -0.51 -2.14; Ru 0.01 -4.09 4.37; Ru 3.31 -4.59 -2.14; Ru 5.06 -2.54 -2.14; Ru 2.41 5.11 -2.18; Ru 2.39 5.11 2.21; Ru 2.70 -3.57 4.38; Ru 2.70 3.58 4.38; Ru 4.18 -4.09 2.27; Ru -4.37 -1.54 -4.27; Ru -3.49 3.06 -4.26; Ru 0.93 4.60 -4.26; Ru -0.83 -4.60 -4.28; Ru 3.59 -3.06 -4.26; Ru 4.48 1.54 -4.25; Ru 4.46 1.53 4.42; Ru 0.63 0.00 6.53; Ru -4.68 4.07 -2.14; Ru -1.14 1.03 -6.41; Ru 1.52 0.50 -6.41; Ru -0.25 -1.54 -6.43; Ru -4.39 -2.54 4.38; Ru -2.04 -0.52 6.51; Ru -5.26 1.02 -4.26; Ru -1.72 5.11 -4.24; Ru -3.49 -4.09 -4.26; Ru -2.63 -4.60 4.38; Ru 1.82 -5.12 -4.28; Ru 3.59 4.09 -4.27; Ru -1.15 2.04 6.52; Ru -6.47 1.01 2.27; Ru 5.36 -1.02 -4.27; Ru -5.51 3.56 2.31; Ru -1.73 5.11 4.42; Ru -0.26 -2.56 6.51; Ru -6.44 2.04 -2.14; Ru -2.90 -1.02 -6.41; Ru 0.64 3.07 -6.40; Ru 6.18 -3.59 -0.07; Ru -5.28 2.03 4.38; Ru -6.21 3.56 -0.07; Ru 1.51 2.56 6.52; Ru 2.41 -2.04 -6.43; Ru 2.40 -2.05 6.49; Ru 3.29 0.51 6.51; Ru 5.35 -3.09 4.37; Ru 6.21 -0.51 4.38; Ru -2.02 -3.58 -6.42; Ru -2.02 3.58 -6.42; Ru -3.79 1.53 -6.44; Ru 0.65 -4.09 -6.42; Ru 3.29 2.56 -6.43; Ru 4.18 0.00 -6.43; Ru -3.80 1.53 6.49; Ru -4.38 4.61 4.38; Ru -2.92 -3.07 6.50; Ru -0.26 4.60 6.50; Ru -4.69 -1.02 6.52; Ru 6.88 -3.59 2.31; Ru 1.51 -4.60 6.52; Ru 5.95 -5.12 -2.14; Ru -2.91 4.09 6.50; Ru -6.15 3.58 -4.28; Ru 4.16 3.06 6.50; Ru -1.15 -5.12 6.51; Ru 6.24 -3.58 -4.28; Ru 5.05 -1.54 6.52; Ru -5.55 -0.51 -6.41; Ru 0.02 0.00 -8.54; Ru 5.06 -2.55 -6.41; Ru 3.30 -4.60 -6.42; Ru 2.41 5.11 -6.44; Ru 7.71 -3.08 -2.14; Ru 2.39 5.11 6.49; Ru -0.85 0.50 8.65; Ru 4.16 -4.09 6.50; Ru 0.92 -1.54 8.66; Ru 1.81 1.03 8.65; Ru -1.73 -2.04 -8.51; Ru -7.34 4.61 -2.14; Ru -4.68 4.08 -6.41; Ru -2.62 0.51 -8.55; Ru -0.83 2.57 -8.55; Ru 0.93 -2.55 -8.55; Ru 1.82 2.03 -8.55; Ru 2.71 -0.52 -8.55; Ru -1.73 -2.05 8.68; Ru 0.03 3.07 8.66; Ru -6.46 1.02 6.50; Ru -7.04 4.07 4.38; Ru -5.57 3.57 6.51; Ru -6.44 2.04 -6.43; Ru -3.50 0.00 8.66; Ru -2.62 2.55 8.66; Ru 3.58 -1.02 8.67; Ru 0.03 -4.09 8.65; Ru -4.37 -1.55 -8.55; Ru -3.49 3.06 -8.55; Ru 4.47 1.53 -8.51; Ru -0.83 -4.58 -8.55; Ru 2.69 -3.58 8.66; Ru 2.69 3.58 8.66; Ru 0.93 4.61 -8.55; Ru 3.57 -3.07 -8.55; Ru 7.12 -5.12 4.38; Ru 4.46 1.53 8.68; Ru -4.39 -2.55 8.65; Ru -1.73 5.11 -8.50; Ru 6.83 -3.58 6.51; Ru -5.26 1.03 -8.55; Ru -3.49 -4.09 -8.55; Ru 3.57 4.08 -8.55; Ru 1.83 -5.13 -8.55; Ru 5.95 -5.11 -6.42; Ru 5.36 -1.01 -8.55; Ru -2.62 -4.60 8.66; Ru -1.73 5.11 8.68; Ru -5.27 2.04 8.66; Ru 7.72 -3.07 -6.41; Ru 5.35 -3.07 8.65; Ru 6.23 -0.51 8.65; Ru 1.49 0.44 -10.62; Ru -1.19 1.07 -10.62; Ru -4.38 4.60 8.65; Ru -0.26 -1.52 -10.65; Ru -7.33 4.60 -6.42; Ru 0.65 0.00 10.79; Ru -2.03 -0.52 10.79; Ru -1.15 2.03 10.79; Ru 0.70 3.08 -10.62; Ru -0.26 -2.55 10.79; Ru -2.92 -1.04 -10.65; Ru -6.17 3.58 -8.55; Ru 6.22 -3.58 -8.55; Ru 2.40 -2.05 -10.71; Ru 1.50 2.57 10.79; Ru 2.40 -2.05 10.74; Ru 3.29 0.51 10.79; Ru 0.70 -4.08 -10.62; Ru -2.01 -3.58 -10.65; Ru -2.01 3.58 -10.65; Ru 3.28 2.54 -10.65; Ru 4.19 0.00 -10.65; Ru -3.79 1.53 -10.71; Ru -3.80 1.53 10.75; Ru -2.90 -3.07 10.79; Ru -0.26 4.61 10.79; Ru -4.69 -1.01 10.79; Ru 1.50 -4.58 10.79; Ru -7.04 4.08 8.65; Ru -2.90 4.08 10.79; Ru 4.16 3.06 10.79; Ru -5.49 -0.50 -10.62; Ru -1.15 -5.13 10.79; Ru 5.01 -2.50 -10.62; Ru 5.04 -1.55 10.79; Ru 3.28 -4.62 -10.65; Ru 2.40 5.11 -10.71; Ru 2.40 5.11 10.75; Ru 4.16 -4.10 10.79; Ru -4.70 4.02 -10.62; Ru 7.12 -5.11 8.66; Ru -6.45 1.03 10.79; Ru -6.46 2.06 -10.65; Ru -5.55 3.57 10.79; Ru -0.82 0.44 12.86; Ru 0.94 -1.52 12.89; Ru 1.86 1.07 12.86; Ru -1.73 -2.05 -12.90; Ru 5.93 -5.10 -10.65; Ru -0.03 3.08 12.86; Ru 6.84 -3.58 10.79; Ru -3.52 0.00 12.89; Ru -2.61 2.54 12.89; Ru 3.59 -1.04 12.89; Ru 7.69 -3.13 -10.62; Ru -0.03 -4.08 12.86; Ru 2.68 -3.58 12.89; Ru 2.68 3.58 12.89; Ru 4.47 1.53 -12.90; Ru -7.38 4.65 -10.62; Ru -4.34 -2.50 12.86; Ru -2.61 -4.62 12.89; Ru -1.73 5.11 -12.90; Ru -5.26 2.06 12.89; Ru 6.17 -0.50 12.86; Ru 5.37 -3.13 12.86; Ru -4.34 4.65 12.86; Ru -7.02 4.02 12.86; Ru 7.13 -5.10 12.89"}, "run_times": ["relaxations with the learned potential PET-MAD, which propose the guest's sites, 3 runs (96 to 252 atoms): 156 to 374 s each on 16 vCPUs (AMD EPYC).", "r²SCAN relaxation, 4 runs (96 to 97 atoms): 79 to 598 s each on 8 vCPUs (AMD EPYC).", "r²SCAN single point, with a search for lower electronic states, in the DFT code, 2 runs (96 atoms): 659 to 938 s each on 8 vCPUs (AMD EPYC).", "PBEsol stresses of the perfect crystal, for its lattice, in the DFT code (2 atoms): 13 s on 16 vCPUs (AMD EPYC).", "PBEsol single point, with a search for lower electronic states, in the DFT code, 2 runs (96 atoms): 295 to 612 s each on 8 vCPUs (AMD EPYC).", "RPBE stresses of the perfect crystal, for its lattice, in the DFT code (2 atoms): 13 s on 16 vCPUs (AMD EPYC).", "RPBE single point, with a search for lower electronic states, in the DFT code, 2 runs (96 atoms): 255 to 512 s each on 8 vCPUs (AMD EPYC).", "r²SCAN relaxation, 8 runs (252 atoms): 351 to 1,025 s each on 16 vCPUs (AMD EPYC, Intel Xeon, Intel Xeon 6975P-C).", "r²SCAN single point, with a search for lower electronic states, in the DFT code (252 atoms): 1,792 s on 32 vCPUs (AMD EPYC).", "r²SCAN single point, with a search for lower electronic states, in the DFT code, 9 runs (252 to 253 atoms): 82 to 171 s each on one H100.", "PBEsol single point, with a search for lower electronic states, in the DFT code, 3 runs (252 to 253 atoms): 56 to 73 s each on one H100.", "PBEsol single point, with a search for lower electronic states, in the DFT code, 2 runs (252 atoms): 43 to 59 s each on one H200.", "RPBE single point, with a search for lower electronic states, in the DFT code, 3 runs (252 to 253 atoms): 45 to 61 s each on one H100.", "RPBE single point, with a search for lower electronic states, in the DFT code, 2 runs (252 atoms): 46 to 59 s each on one H200.", "r²SCAN relaxation (252 atoms): 26 s on one H200.", "r²SCAN relaxation, 4 runs (252 to 253 atoms): 25 to 26 s each on one H100.", "r²SCAN single point, with a search for lower electronic states, in the DFT code (252 atoms): 132 s on one H200."]}